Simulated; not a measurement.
{"film": "amorphous In–Ga oxide (In:Ga = 1:2)", "defect": "an added H₂ molecule", "series": "H₂ molecules in amorphous In–Ga oxide (In:Ga = 1:2), from site to site", "method": "Plane-wave PAW DFT in our DFT code, at the one k-point (¼, ¼, ¼) and at the film's own fixed lattice. r²SCAN found the structures, with the middle of a smooth cutoff at 330 eV in the searches and then at 540 eV. HSE06, DD-PBE0 and HISS are single points at those structures, at 510 eV. DD-PBE0 has 1/ε∞ = 0.284 of exact exchange, by the film's calculated ε∞, and HISS is a double range-separated hybrid. An even number of electrons was relaxed without spin, and then tested for a lower magnetic state in r²SCAN, but in the hybrids only at saddles with a narrow gap. \"HSE06, relaxed\" is no single point, but has each structure converged again in HSE06. At each charge DFT relaxed starting structures about the site, and for a full shell that stayed there a learned potential proposed more. The lowest form at the site was taken, which needn't be the lowest in the cell. Where hops were searched, it then settled, step by step, into any lower minimum that it reaches with its electrons kept, either over less than 0.2 eV or, if that minimum is no hop away, by a way no higher than its lowest hop. Values are for the settled form unless they say otherwise. Only intact H₂ was searched, and a split pair may lie lower. Its turning is treated as a harmonic vibration, which is crude in a wide void. A hop moves an O or H by over 1.5 Å to another site, or changes what an H is bonded to. It keeps any trapped electrons at every minimum and saddle on its way, and in r²SCAN has a barrier back of at least 0.15 eV. Its barrier is r²SCAN's highest saddle over the start, with no zero-point energy or correction for images. Where it has several, those within 0.1 eV of that one were tested too, and some lower ones, as where its prefactor is large. Its rate adds the waiting time over any of them that lengthens the wait by a quarter or more in some method. An untested one may still be the slowest. A rate is along that one way, and counts no time in any minimum but the start. A hop's end may fall further. A single hop may be undone, so these aren't the activation energies of diffusion. Climbing-image nudged elastic bands (NEBs) ran towards the likeliest neighbouring minima. A saddle was sought at each hump, and any that converged was relaxed down both sides, until saddles, or NEBs with no hump, joined the two ends, or a few rounds had run. The lowest hops found are given, with each sort of end in turn. Rates are from harmonic transition-state theory with quantum modes and no thermal expansion, times Skodje and Truhlar's tunnelling factor for a parabolic barrier. A prefactor is one saddle's rate divided by exp(−barrier/kT), so it includes the zero-point energy, which the barrier leaves out. Every method's rate has r²SCAN's prefactor, in which any other mode within 15 cm⁻¹ of zero counts as 15. The modes are the whole cell's, at the lower cutoff. Structures and charges are r²SCAN's. In, Ga and Zn count as bonded to O within 2.65, 2.35 and 2.5 Å, and to H within 2.45, 2.2 and 2.25. A bond to O is broken or made if it passes that by 0.15 Å on both sides. Coordinates are in Å from the O, the vacant site, the H or the middle of two H.", "film's_making": "The film is modelled by 8 cubic, periodic and stoichiometric cells of 180 atoms, with no surface and no hydrogen of their own. A learned potential cooled each from a melt, at 10 K/ps from 1,900 to 700 K, at no pressure. r²SCAN relaxed the cells to zero pressure, though a cube keeps a shear stress of about 1 GPa, and aged them: it put a vacancy (neutral, and +2) or a proton at each O, or a hydride beside each metal atom, relaxed, undid that and relaxed again, and kept any form that was over 0.04 eV lower with no O–O or metal–metal bond. A wider search can still find lower ones. A sputtered or ALD film isn't made so, and its structure may differ.", "known_errors": "At 34 sites r²SCAN's search was repeated with twice the effort and another seed. Of their 50 lowest barriers, 37 stayed within 0.05 eV. The rest moved by a median of 24%, and three several-fold, mostly as the defect began in another form. At the full cutoff and with opposite finite differences, 12 hops' r²SCAN prefactors moved by 0.08 of a decade (root mean square; 20%), but the harmonic approximation itself wasn't tested. Converged again in cells eight times as large, in r²SCAN at the lower cutoff, 61 barriers moved by 0.10 eV (root mean square; 12% of their mean), and most where the defect rearranges the film widely. Nine more had saddles whose filled level lay over r²SCAN's conduction edge or within 0.3 eV of it, and at least four of those ionised. Even with their electrons kept at the defect, the nine fell by 25% on average (17% in HSE06 at those structures), and two by over 75%. At the same structures, 31 r²SCAN barriers differed in VASP by 0.05 eV (root mean square; 6%). Against the RPA at the same structures, 36 barriers of defects with H were on average 12% lower in r²SCAN, and 7 to 8% in HSE06 and DD-PBE0, while HISS's scattered by 12%. For 24 of bare vacancies, the root mean square difference was 5% in HSE06 and DD-PBE0, 10% in r²SCAN and 14% in HISS.", "lab_check": "We found no measured barrier or rate that is known to be this defect's, so these values are unchecked. Models of films' anneals and transistors' drift that were built on like calculations have missed their tests against measurements.", "cell": {"atoms": "In24 Ga48 O108", "side_Å": 13.1, "film's_density_g/cm³": 5.82}, "site": "cell 2, site 134, an O that was chosen beside its cell's widest void", "charges": [{"charge": "0", "start": {"hydrogen_is": "H₂", "hydrogen": [{"nearest_O_Å": 2.333, "other_H_Å": 0.747, "Bader_charge_e": -0.03}, {"nearest_O_Å": 2.314, "other_H_Å": 0.747, "Bader_charge_e": 0.03}]}, "search": "33 relaxations at neighbouring places, 26 NEBs and 34 saddles", "hops": [{"hop": "H₂ moves to another place", "saddles_on_the_way": 1, "H_moves_Å": [3.84, 3.05], "film's_change": {"furthest_move": "O by 0.13 Å"}, "saddle": {"its_unstable_mode_moves_most": "H", "hydrogen": [{"nearest_O_Å": 2.079, "other_H_Å": 0.745, "Bader_charge_e": -0.05}, {"nearest_O_Å": 2.222, "other_H_Å": 0.745, "Bader_charge_e": 0.04}], "atoms_within_3.5_Å_of_the_moving_H_xyz": "H 0.00 0.00 0.00; H -0.45 0.53 -0.26; O 0.76 -1.53 -1.42; O -0.19 0.80 2.32; O 1.98 -0.57 1.37; Ga 0.77 -0.02 -2.42; O -1.73 2.17 -0.16; In -0.19 2.58 1.29; O -1.07 -2.64 0.71; In 2.32 -1.93 -0.15; O 2.10 1.16 -1.93; Ga 1.06 -0.33 2.93; O -0.85 0.67 -2.95; In -0.59 -3.05 -1.39; In -2.67 1.16 -1.82", "imaginary_wavenumber_cm⁻¹": 242}, "end": {"hydrogen_is": "H₂", "hydrogen": [{"nearest_O_Å": 2.201, "its_metals": "In at 2.22 Å (5 O)", "other_H_Å": 0.757, "Bader_charge_e": -0.07}, {"nearest_O_Å": 2.108, "its_metals": "In at 2.29 Å (5 O)", "other_H_Å": 0.757, "Bader_charge_e": 0.07}]}, "end_over_the_start_eV": {"r²SCAN": 0.14, "HSE06": 0.13, "DD-PBE0": 0.12, "HISS": 0.1, "HSE06, relaxed": 0.14}, "barrier_eV": {"r²SCAN": 0.3, "HSE06": 0.29, "DD-PBE0": 0.28, "HISS": 0.28, "HSE06, relaxed": 0.29}, "barrier's_range_across_methods": {"eV": 0.03, "percent_of_their_mean": 9}, "zero-point_change_eV": 0.01, "rates": {"100 °C": {"prefactor_THz": 2.8, "log10_of_the_rate_per_second": {"r²SCAN": 8.4, "HSE06": 8.5, "DD-PBE0": 8.6, "HISS": 8.7, "HSE06, relaxed": 8.5}, "range_in_decades": 0.3, "H's_rate_over_D's": 1.4}, "250 °C": {"prefactor_THz": 2.9, "log10_of_the_rate_per_second": {"r²SCAN": 9.6, "HSE06": 9.7, "DD-PBE0": 9.8, "HISS": 9.8, "HSE06, relaxed": 9.7}, "range_in_decades": 0.2, "H's_rate_over_D's": 1.4}, "400 °C": {"prefactor_THz": 3.0, "log10_of_the_rate_per_second": {"r²SCAN": 10.2, "HSE06": 10.3, "DD-PBE0": 10.4, "HISS": 10.4, "HSE06, relaxed": 10.3}, "range_in_decades": 0.2, "H's_rate_over_D's": 1.4}}}, {"hop": "from H₂ to one H on metal and a hydroxyl", "saddles_on_the_way": 1, "H_moves_Å": [1.45, 0.71], "film's_change": {"furthest_move": "O by 0.86 Å", "move_over_0.5_Å": "1 O and 1 Ga", "bonds_broken": "1 Ga–O", "bonds_made": "1 Ga–O"}, "saddle": {"its_unstable_mode_moves_most": "H", "hydrogen": [{"nearest_O_Å": 1.287, "next_O_Å": 2.64, "between_those_O_Å": 2.94, "nearest_O's_metals": "Ga at 1.86 Å (5 O), Ga at 2.01 Å (6 O), In at 2.23 Å (6 O)", "other_H_Å": 0.974, "Bader_charge_e": 0.42}, {"nearest_O_Å": 2.256, "its_metals": "Ga at 1.80 Å (4 O)", "other_H_Å": 0.974, "Bader_charge_e": -0.4}], "atoms_within_3.5_Å_of_the_moving_H_xyz": "H 0.00 0.00 0.00; H 0.27 -0.84 -0.40; O -0.22 1.19 0.45; Ga -0.98 1.97 -1.06; O -1.41 0.54 -2.16; O 2.55 0.49 0.51; Ga -0.08 -2.60 -0.60; In 1.31 1.11 2.08; O 1.02 1.82 -1.94; O 0.59 -1.10 2.61; O -2.25 0.14 1.83; O -1.17 -2.53 0.90; Ga -1.63 2.03 1.60; O -1.23 -2.38 -2.07; In 2.57 2.27 -0.51; In -3.06 -1.46 0.76; Ga -2.38 -0.97 -2.35", "imaginary_wavenumber_cm⁻¹": 805}, "end": {"hydrogen_is": "one H on metal and a hydroxyl", "hydrogen": [{"nearest_O_Å": 0.999, "next_O_Å": 2.66, "between_those_O_Å": 2.94, "nearest_O's_metals": "Ga at 1.91 Å (5 O), Ga at 2.05 Å (6 O), In at 2.30 Å (6 O)", "other_H_Å": 1.502, "Bader_charge_e": 0.59}, {"nearest_O_Å": 2.457, "its_metals": "Ga at 1.60 Å (4 O)", "other_H_Å": 1.502, "Bader_charge_e": -0.44}]}, "end_over_the_start_eV": {"r²SCAN": 0.52, "HSE06": 0.45, "DD-PBE0": 0.44, "HISS": 0.44, "HSE06, relaxed": 0.43}, "barrier_eV": {"r²SCAN": 0.77, "HSE06": 0.81, "DD-PBE0": 0.84, "HISS": 0.94, "HSE06, relaxed": 0.81}, "barrier's_range_across_methods": {"eV": 0.18, "percent_of_their_mean": 21}, "zero-point_change_eV": -0.04, "rates": {"100 °C": {"prefactor_THz": 18.0, "log10_of_the_rate_per_second": {"r²SCAN": 2.9, "HSE06": 2.3, "DD-PBE0": 1.9, "HISS": 0.5, "HSE06, relaxed": 2.3}, "range_in_decades": 2.4, "H's_rate_over_D's": 2.8}, "250 °C": {"prefactor_THz": 7.9, "log10_of_the_rate_per_second": {"r²SCAN": 5.5, "HSE06": 5.0, "DD-PBE0": 4.8, "HISS": 3.8, "HSE06, relaxed": 5.1}, "range_in_decades": 1.7, "H's_rate_over_D's": 2.3}, "400 °C": {"prefactor_THz": 4.9, "log10_of_the_rate_per_second": {"r²SCAN": 6.9, "HSE06": 6.6, "DD-PBE0": 6.4, "HISS": 5.6, "HSE06, relaxed": 6.6}, "range_in_decades": 1.3, "H's_rate_over_D's": 2.1}}}, {"hop": "from H₂ to one H on metal and a hydroxyl", "saddles_on_the_way": 1, "H_moves_Å": [1.76, 1.63], "film's_change": {"furthest_move": "O by 0.90 Å", "move_over_0.5_Å": "1 O", "bonds_broken": "1 Ga–O"}, "saddle": {"its_unstable_mode_moves_most": "H", "hydrogen": [{"nearest_O_Å": 2.219, "its_metals": "In at 2.00 Å (5 O)", "other_H_Å": 1.023, "Bader_charge_e": -0.39}, {"nearest_O_Å": 1.233, "next_O_Å": 2.75, "between_those_O_Å": 3.0, "nearest_O's_metals": "Ga at 2.07 Å (6 O), In at 2.10 Å (5 O), In at 2.30 Å (5 O)", "other_H_Å": 1.023, "Bader_charge_e": 0.41}], "atoms_within_3.5_Å_of_the_moving_H_xyz": "H 0.00 0.00 0.00; H -0.24 -0.94 -0.32; O 0.03 1.23 0.03; In -1.21 0.22 -1.62; In 1.37 1.80 1.54; O 1.23 -0.04 2.46; O -2.76 0.04 -0.12; O 0.59 -0.12 -2.88; Ga -2.48 1.45 1.03; O -1.50 1.11 2.50; O 2.07 -2.16 -1.08; Ga 2.18 -0.78 -2.24; Ga -0.30 3.12 -0.75; O -1.00 2.20 -2.38", "imaginary_wavenumber_cm⁻¹": 1251}, "end": {"hydrogen_is": "one H on metal and a hydroxyl", "hydrogen": [{"nearest_O_Å": 2.549, "its_metals": "In at 1.77 Å (5 O)", "other_H_Å": 1.993, "Bader_charge_e": -0.41}, {"nearest_O_Å": 0.972, "next_O_Å": 2.23, "between_those_O_Å": 2.76, "nearest_O's_metals": "In at 2.10 Å (5 O), In at 2.29 Å (5 O)", "other_H_Å": 1.993, "Bader_charge_e": 0.59}]}, "end_over_the_start_eV": {"r²SCAN": 0.45, "HSE06": 0.36, "DD-PBE0": 0.36, "HISS": 0.37, "HSE06, relaxed": 0.36}, "barrier_eV": {"r²SCAN": 0.95, "HSE06": 0.94, "DD-PBE0": 0.94, "HISS": 1.0, "HSE06, relaxed": 0.94}, "barrier's_range_across_methods": {"eV": 0.06, "percent_of_their_mean": 6}, "zero-point_change_eV": -0.04, "rates": {"100 °C": {"prefactor_THz": 29.0, "log10_of_the_rate_per_second": {"r²SCAN": 0.6, "HSE06": 0.8, "DD-PBE0": 0.7, "HISS": 0.0, "HSE06, relaxed": 0.8}, "range_in_decades": 0.8, "H's_rate_over_D's": 4.9}, "250 °C": {"prefactor_THz": 8.0, "log10_of_the_rate_per_second": {"r²SCAN": 3.7, "HSE06": 3.9, "DD-PBE0": 3.8, "HISS": 3.3, "HSE06, relaxed": 3.9}, "range_in_decades": 0.6, "H's_rate_over_D's": 3.0}, "400 °C": {"prefactor_THz": 4.3, "log10_of_the_rate_per_second": {"r²SCAN": 5.5, "HSE06": 5.6, "DD-PBE0": 5.6, "HISS": 5.2, "HSE06, relaxed": 5.6}, "range_in_decades": 0.5, "H's_rate_over_D's": 2.5}}}]}], "note_on_the_runs": "A run of rough relaxations has up to four, with the time of all and the steps of the longest.", "run_times": ["rough r²SCAN relaxations of a search, in our DFT code, 9 runs (182 atoms): 120 to 1,040 s each on 4 vCPUs (AMD EPYC, Intel Xeon).", "rough r²SCAN bands, with their saddles and descents, in our DFT code, 19 runs (182 atoms): 188 to 6,999 s each on 8 vCPUs (AMD EPYC, Intel Xeon).", "rough r²SCAN bands, with their saddles and descents, in our DFT code, 7 runs (182 atoms): 1,490 to 3,178 s each on 4 vCPUs (AMD EPYC, Intel Xeon).", "r²SCAN saddle search and single point, in our DFT code, 3 runs (182 atoms): 231 to 432 s each on 8 vCPUs (AMD EPYC, Intel Xeon).", "single points in HSE06, DD-PBE0, HISS, with the search for lower states, in our DFT code, 6 runs (182 atoms): 46 to 72 s each on one H100.", "HSE06 saddle search and single point, in our DFT code, 3 runs (182 atoms): 37 to 50 s each on one H100.", "r²SCAN relaxation and single point, in our DFT code, 3 runs (182 atoms): 249 to 833 s each on 8 vCPUs (AMD EPYC, Intel Xeon).", "HSE06 relaxation and single point, in our DFT code, 3 runs (182 atoms): 24 to 33 s each on one H100.", "the whole cell's rough r²SCAN force constants, by finite differences, in our DFT code, 4 runs (182 atoms): 214 to 227 s each on one H100."]}